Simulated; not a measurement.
{"series": "Thermal ALD from RuCp2 and O3 and then H2", "what_changes": "the film or its face", "about": "These values are gathered from the members' own records, and the series may have further members that aren't given here. A pair of members is compared in the methods that have both. The methods disagree on it if two put it in opposite orders, each by more than any stated margin, and it's otherwise too close to tell if one is within that margin. Signs are counted likewise. A percentage is null where the mean size is within the margin. Agreement between methods doesn't show that they're right.", "quantities": [{"quantity": "the lowest temperature at which the film grows, limited or not, in K", "methods_and_checks": ["Our own mean-field simulations of thermal ALD on one face of the film, every 25 °C from 50 to 650 °C, with rate constants from plane-wave DFT: rev-vdW-DF2's structures and vibrations, and each functional's single points. Doses are 10 Pa of the precursor for 2 s and 100 Pa of each co-reactant for 10 s. optB88-vdW is close kin to rev-vdW-DF2, and RPBE has no dispersion, which can give a molecule a false barrier to landing. The model has only the film's own surface and buries free carbon only where a quantity says so, so it can miss the decomposition that ends a real window. It assumes that by-products never return, so that an uphill cycle can run, that a dose of Si or B limits itself, and that just one layer of a compound film can react in a cycle, and mixes freely. It also assumes that H and a co-reactant's own species don't crowd the precursor's, though in DFT's layers they do. Many windows rest on that, so a note gives rev-vdW-DF2's value with shared crowding where it differs. Each cycle has its own list of steps, whose choice can change a carbon-bearing precursor's growth hundreds of times, and decide whether there is any. A full layer can jam, since a step's products need their whole size in it, which can give a false lack of growth. Growth counts as the film's where it's near its composition, the precursor doesn't go on depositing with its residues, and no one foreign solid stays favoured, with over one atom a nm² of its foreign elements on the face, through all the doses (in unlimited growth, the precursor's) of the last cycle, or of most of the last ones where they swing. One usually is after some dose, so a real film may be impure. Growth doesn't count as self-limited where a longer dose of the precursor, or of a co-reactant with Al or Zn, was found to raise the deposit steeply, to several layers. All four functionals put every checked deposition from a halide, a carbonyl or RuO4 too far uphill, by about half of its enthalpy's mean size, so a lack of growth, or etching, may be false even where they agree. This model missed our pass mark against published processes (70% of each outcome right, and temperatures within 50 K, better than guessing their median and 75% in order). So did an earlier version, whose cases guided its changes. It ran at its own doses, on flat faces, and is fitted to no case, but wasn't built blind to any. Growth counted, self-limited or not, at any temperature that the paper tried, unless one foreign solid stayed favoured. The figures are rev-vdW-DF2's. Its new cases are too few for a pass. Of 6 processes that grew the metal, it grew it in 3, but all of those are just old cases with one more dose. In 6 that grew an oxide or a nitride, it grew no metal, but nothing else either. For 7 precursors, its temperatures of decomposition were a mean 219 K from the published ones (42% of the absolute temperature; +162 K with its sign), or 120 K (23%; +40 K) if their carbon can become graphite, against 85 K for guessing their median. Many of the published ones are only upper bounds, and one is disputed. On the old cases, which are no test of the changes, it grew the metal in 19 of the 24 that did (RPBE in 4, and rev-vdW-DF2 in 2 if every adsorbate crowds every other), and wrongly in 3 of the 11 that didn't. It was off by 78 K (16%; +58 K) in 18 lowest reported temperatures of growth, against 47 K for guessing, and by 267 K (50%; +255 K) in 8 of decomposition, or 126 K (24%; +37 K) with graphite, against 86 K. Temperatures outside 50 to 650 °C count as those ends, and without graphite 9 of the 15 precursors didn't decompose below 650 °C. Most of the processes that grew the metal burn the ligands of Ru, Rh or Ir, and none confirms the model's growth from a chloride, or of a silicide or an aluminide. The model also missed our pass mark on published processes for Co, Cu, Ni, Pt, W and four nitrides, with no silicide or aluminide among them. They were listed beforehand, but the model was then changed after runs on closely related cycles, and a few weren't calculated. In rev-vdW-DF2 it grew the metal in 13 of 15 that did (7 if every adsorbate crowds every other, and 4 in RPBE), though two of those were only a Cu precursor's own decomposition. The count stayed at 13 until more of nitrogen's steps were added, which made it 14, but that came after these results had been seen, so the gain is no test. It grew the metal in just 2 of 12 more that had been set aside as poorer tests. It grew a conducting nitride in 2 of 10 that did, and only from 450 °C. Of 28 that gave an oxide, another nitride or nothing, it wrongly grew the conductor in 11 (4 with that crowding), and nothing in 14. With O₂ or O₃ as the only co-reactant, all 12 processes of Co, Cu, Ni and W really gave oxides, but it gave the metal in 7. It was off by a mean 122 K (23% of the absolute temperature; +89 K with its sign) in 11 lowest reported temperatures of growth, most of all on the nitrides, against 79 K for guessing their median. In 11 temperatures of decomposition, many only bounds and none on Cu or Ni, it was off by 264 K (51%; +264 K), or 135 K (26%; +84 K) with graphite, against 66 K. Those figures count as 650 °C the 2 that didn't grow below that, and the 7 that didn't decompose (1 with graphite)."], "members": [{"member": "Ru(0001)", "note": "None up to 923 K in RPBE. With shared crowding, 848 K. At 325 °C rev-vdW-DF2 favours solid C after RuCp2, by 0.77 eV an atom; and RuO2 after O3, by 0.78 eV an atom. The model keeps such atoms on top, for another dose to remove, so a real film may be less pure, or that solid. The precursor's carbon has no sink in the model's main runs, so any that stays shuts the face, and limits the growth by assumption. A lack of deposition by the precursor alone, or a window's upper end, is therefore no sign that it's stable. In the other limit, if its carbon can also become graphite with no barrier, which may be too easy, the precursor alone first goes on depositing at 375 °C in rev-vdW-DF2. Only bare C atoms and chains become graphite, so any other fragments can jam the face, and delay that by over 100 K. Up to 400 °C the film is etched as RuO4 in only some functionals (350 to 400 °C in RPBE), so that may be their error.", "rev-vdW-DF2": 498.0, "r²SCAN+rVV10": 523.0, "optB88-vdW": 523.0}, {"member": "Ru(10-11)", "note": "None up to 923 K in RPBE. With shared crowding, 748 K. At 325 °C rev-vdW-DF2 favours solid C after RuCp2, by 0.75 eV an atom; and RuO2 after O3, by 0.69 eV an atom. The model keeps such atoms on top, for another dose to remove, so a real film may be less pure, or that solid. The precursor's carbon has no sink in the model's main runs, so any that stays shuts the face, and limits the growth by assumption. A lack of deposition by the precursor alone, or a window's upper end, is therefore no sign that it's stable. In the other limit, if its carbon can also become graphite with no barrier, which may be too easy, the precursor alone first goes on depositing at 325 °C in rev-vdW-DF2. Only bare C atoms and chains become graphite, so any other fragments can jam the face, and delay that by over 100 K. RuO3 leaves as fast as its vapour pressure in the model allows at 650 °C in r²SCAN+rVV10. That rate is an upper bound, and the pressure can be several powers of ten off, so any etching, onset or end of growth there is unsure. Up to 400 °C the film is etched as RuO4 in only some functionals (325 to 400 °C in RPBE), so that may be their error.", "rev-vdW-DF2": 448.0, "r²SCAN+rVV10": 473.0, "optB88-vdW": 448.0}, {"member": "Ru(10-15)", "note": "With shared crowding, 548 K. At 300 °C rev-vdW-DF2 favours solid C after RuCp2, by 0.67 eV an atom; and RuO2 after O3, by 0.68 eV an atom. The model keeps such atoms on top, for another dose to remove, so a real film may be less pure, or that solid. In the model all sites are alike, and each fragment and top has the best place that was found, so on this face every site can act as the step's edge, and the terraces have no paths of their own. As the precursor lands, a ligand already lets go of much of its hold on the metal, so its binding includes that, and its first barriers aren't those of the whole molecule. Whether a search finds such a form is partly chance, and can make similar precursors' binding differ by over 2 eV. The precursor's carbon has no sink in the model's main runs, so any that stays shuts the face, and limits the growth by assumption. A lack of deposition by the precursor alone, or a window's upper end, is therefore no sign that it's stable. In the other limit, if its carbon can also become graphite with no barrier, which may be too easy, the precursor alone first goes on depositing at 300 °C in rev-vdW-DF2. Only bare C atoms and chains become graphite, so any other fragments can jam the face, and delay that by over 100 K. RuO2 or RuO3 leaves as fast as its vapour pressure in the model allows at 550 to 650 °C in rev-vdW-DF2; 600 to 650 °C in r²SCAN+rVV10; 525 to 650 °C in optB88-vdW; 400 to 600 °C in RPBE. That rate is an upper bound, and the pressure can be several powers of ten off, so any etching, onset or end of growth there is unsure. Up to 400 °C the film is etched as RuO4 in only some functionals (275 to 400 °C in RPBE), so that may be their error.", "rev-vdW-DF2": 448.0, "r²SCAN+rVV10": 473.0, "optB88-vdW": 448.0, "RPBE": 448.0}], "agreement": {"margin": 25.0, "all methods but RPBE": {"on_each_member's_sign": {"agree": 3, "disagree": 0}, "on_each_pair's_order": {"agree": 2, "disagree": 0, "too_close_to_tell": 1}}, "all methods": {"on_each_member's_sign": {"agree": 3, "disagree": 0}, "on_each_pair's_order": {"agree": 2, "disagree": 0, "too_close_to_tell": 1}}, "r²SCAN+rVV10 against rev-vdW-DF2": {"on_each_member's_sign": {"agree": 3, "disagree": 0}, "on_each_pair's_order": {"agree": 2, "disagree": 0, "too_close_to_tell": 1}, "mean_difference": 25.0, "mean_absolute_difference_as_percent_of_the_mean_size": 5.4, "mean_absolute_difference_in_changes_between_members_as_percent_of_their_mean_size": 0.0}, "optB88-vdW against rev-vdW-DF2": {"on_each_member's_sign": {"agree": 3, "disagree": 0}, "on_each_pair's_order": {"agree": 2, "disagree": 0, "too_close_to_tell": 1}, "mean_difference": 8.33, "mean_absolute_difference_as_percent_of_the_mean_size": 1.8, "mean_absolute_difference_in_changes_between_members_as_percent_of_their_mean_size": 50.0}}}, {"quantity": "the lowest temperature at which one dose of the precursor by itself leaves a C atom a nm² in broken ligands, in K", "methods_and_checks": ["Our own mean-field simulations of thermal ALD on one face of the film, every 25 °C from 50 to 650 °C, with rate constants from plane-wave DFT: rev-vdW-DF2's structures and vibrations, and each functional's single points. Doses are 10 Pa of the precursor for 2 s and 100 Pa of each co-reactant for 10 s. optB88-vdW is close kin to rev-vdW-DF2, and RPBE has no dispersion, which can give a molecule a false barrier to landing. The model has only the film's own surface and buries free carbon only where a quantity says so, so it can miss the decomposition that ends a real window. It assumes that by-products never return, so that an uphill cycle can run, that a dose of Si or B limits itself, and that just one layer of a compound film can react in a cycle, and mixes freely. It also assumes that H and a co-reactant's own species don't crowd the precursor's, though in DFT's layers they do. Many windows rest on that, so a note gives rev-vdW-DF2's value with shared crowding where it differs. Each cycle has its own list of steps, whose choice can change a carbon-bearing precursor's growth hundreds of times, and decide whether there is any. A full layer can jam, since a step's products need their whole size in it, which can give a false lack of growth. Growth counts as the film's where it's near its composition, the precursor doesn't go on depositing with its residues, and no one foreign solid stays favoured, with over one atom a nm² of its foreign elements on the face, through all the doses (in unlimited growth, the precursor's) of the last cycle, or of most of the last ones where they swing. One usually is after some dose, so a real film may be impure. Growth doesn't count as self-limited where a longer dose of the precursor, or of a co-reactant with Al or Zn, was found to raise the deposit steeply, to several layers. All four functionals put every checked deposition from a halide, a carbonyl or RuO4 too far uphill, by about half of its enthalpy's mean size, so a lack of growth, or etching, may be false even where they agree. This model missed our pass mark against published processes (70% of each outcome right, and temperatures within 50 K, better than guessing their median and 75% in order). So did an earlier version, whose cases guided its changes. It ran at its own doses, on flat faces, and is fitted to no case, but wasn't built blind to any. Growth counted, self-limited or not, at any temperature that the paper tried, unless one foreign solid stayed favoured. The figures are rev-vdW-DF2's. Its new cases are too few for a pass. Of 6 processes that grew the metal, it grew it in 3, but all of those are just old cases with one more dose. In 6 that grew an oxide or a nitride, it grew no metal, but nothing else either. For 7 precursors, its temperatures of decomposition were a mean 219 K from the published ones (42% of the absolute temperature; +162 K with its sign), or 120 K (23%; +40 K) if their carbon can become graphite, against 85 K for guessing their median. Many of the published ones are only upper bounds, and one is disputed. On the old cases, which are no test of the changes, it grew the metal in 19 of the 24 that did (RPBE in 4, and rev-vdW-DF2 in 2 if every adsorbate crowds every other), and wrongly in 3 of the 11 that didn't. It was off by 78 K (16%; +58 K) in 18 lowest reported temperatures of growth, against 47 K for guessing, and by 267 K (50%; +255 K) in 8 of decomposition, or 126 K (24%; +37 K) with graphite, against 86 K. Temperatures outside 50 to 650 °C count as those ends, and without graphite 9 of the 15 precursors didn't decompose below 650 °C. Most of the processes that grew the metal burn the ligands of Ru, Rh or Ir, and none confirms the model's growth from a chloride, or of a silicide or an aluminide. The model also missed our pass mark on published processes for Co, Cu, Ni, Pt, W and four nitrides, with no silicide or aluminide among them. They were listed beforehand, but the model was then changed after runs on closely related cycles, and a few weren't calculated. In rev-vdW-DF2 it grew the metal in 13 of 15 that did (7 if every adsorbate crowds every other, and 4 in RPBE), though two of those were only a Cu precursor's own decomposition. The count stayed at 13 until more of nitrogen's steps were added, which made it 14, but that came after these results had been seen, so the gain is no test. It grew the metal in just 2 of 12 more that had been set aside as poorer tests. It grew a conducting nitride in 2 of 10 that did, and only from 450 °C. Of 28 that gave an oxide, another nitride or nothing, it wrongly grew the conductor in 11 (4 with that crowding), and nothing in 14. With O₂ or O₃ as the only co-reactant, all 12 processes of Co, Cu, Ni and W really gave oxides, but it gave the metal in 7. It was off by a mean 122 K (23% of the absolute temperature; +89 K with its sign) in 11 lowest reported temperatures of growth, most of all on the nitrides, against 79 K for guessing their median. In 11 temperatures of decomposition, many only bounds and none on Cu or Ni, it was off by 264 K (51%; +264 K), or 135 K (26%; +84 K) with graphite, against 66 K. Those figures count as 650 °C the 2 that didn't grow below that, and the 7 that didn't decompose (1 with graphite)."], "members": [{"member": "Ru(0001)", "note": "None up to 923 K in RPBE. Perhaps lower in rev-vdW-DF2, r²SCAN+rVV10 and optB88-vdW. The precursor's carbon has no sink in the model's main runs, so any that stays shuts the face, and limits the growth by assumption. A lack of deposition by the precursor alone, or a window's upper end, is therefore no sign that it's stable. In the other limit, if its carbon can also become graphite with no barrier, which may be too easy, the precursor alone first goes on depositing at 375 °C in rev-vdW-DF2. Only bare C atoms and chains become graphite, so any other fragments can jam the face, and delay that by over 100 K.", "rev-vdW-DF2": 323.0, "r²SCAN+rVV10": 323.0, "optB88-vdW": 323.0}, {"member": "Ru(10-11)", "note": "None up to 923 K in RPBE. Perhaps lower in rev-vdW-DF2, r²SCAN+rVV10 and optB88-vdW. The precursor's carbon has no sink in the model's main runs, so any that stays shuts the face, and limits the growth by assumption. A lack of deposition by the precursor alone, or a window's upper end, is therefore no sign that it's stable. In the other limit, if its carbon can also become graphite with no barrier, which may be too easy, the precursor alone first goes on depositing at 325 °C in rev-vdW-DF2. Only bare C atoms and chains become graphite, so any other fragments can jam the face, and delay that by over 100 K.", "rev-vdW-DF2": 323.0, "r²SCAN+rVV10": 323.0, "optB88-vdW": 323.0}, {"member": "Ru(10-15)", "note": "Perhaps lower in rev-vdW-DF2, r²SCAN+rVV10, optB88-vdW and RPBE. In the model all sites are alike, and each fragment and top has the best place that was found, so on this face every site can act as the step's edge, and the terraces have no paths of their own. As the precursor lands, a ligand already lets go of much of its hold on the metal, so its binding includes that, and its first barriers aren't those of the whole molecule. Whether a search finds such a form is partly chance, and can make similar precursors' binding differ by over 2 eV. The precursor's carbon has no sink in the model's main runs, so any that stays shuts the face, and limits the growth by assumption. A lack of deposition by the precursor alone, or a window's upper end, is therefore no sign that it's stable. In the other limit, if its carbon can also become graphite with no barrier, which may be too easy, the precursor alone first goes on depositing at 300 °C in rev-vdW-DF2. Only bare C atoms and chains become graphite, so any other fragments can jam the face, and delay that by over 100 K.", "rev-vdW-DF2": 323.0, "r²SCAN+rVV10": 323.0, "optB88-vdW": 323.0, "RPBE": 323.0}], "agreement": {"margin": 25.0, "all methods but RPBE": {"on_each_member's_sign": {"agree": 3, "disagree": 0}, "on_each_pair's_order": {"agree": 0, "disagree": 0, "too_close_to_tell": 3}}, "all methods": {"on_each_member's_sign": {"agree": 3, "disagree": 0}, "on_each_pair's_order": {"agree": 0, "disagree": 0, "too_close_to_tell": 3}}, "r²SCAN+rVV10 against rev-vdW-DF2": {"on_each_member's_sign": {"agree": 3, "disagree": 0}, "on_each_pair's_order": {"agree": 0, "disagree": 0, "too_close_to_tell": 3}, "mean_difference": 0.0, "mean_absolute_difference_as_percent_of_the_mean_size": 0.0, "mean_absolute_difference_in_changes_between_members_as_percent_of_their_mean_size": null}, "optB88-vdW against rev-vdW-DF2": {"on_each_member's_sign": {"agree": 3, "disagree": 0}, "on_each_pair's_order": {"agree": 0, "disagree": 0, "too_close_to_tell": 3}, "mean_difference": 0.0, "mean_absolute_difference_as_percent_of_the_mean_size": 0.0, "mean_absolute_difference_in_changes_between_members_as_percent_of_their_mean_size": null}}}, {"quantity": "the lowest temperature at which the precursor by itself goes on depositing if its carbon can also become graphite with no barrier, in K", "methods_and_checks": ["Our own mean-field simulations of thermal ALD on one face of the film, every 25 °C from 50 to 650 °C, with rate constants from plane-wave DFT: rev-vdW-DF2's structures and vibrations, and each functional's single points. Doses are 10 Pa of the precursor for 2 s and 100 Pa of each co-reactant for 10 s. optB88-vdW is close kin to rev-vdW-DF2, and RPBE has no dispersion, which can give a molecule a false barrier to landing. The model has only the film's own surface and buries free carbon only where a quantity says so, so it can miss the decomposition that ends a real window. It assumes that by-products never return, so that an uphill cycle can run, that a dose of Si or B limits itself, and that just one layer of a compound film can react in a cycle, and mixes freely. It also assumes that H and a co-reactant's own species don't crowd the precursor's, though in DFT's layers they do. Many windows rest on that, so a note gives rev-vdW-DF2's value with shared crowding where it differs. Each cycle has its own list of steps, whose choice can change a carbon-bearing precursor's growth hundreds of times, and decide whether there is any. A full layer can jam, since a step's products need their whole size in it, which can give a false lack of growth. Growth counts as the film's where it's near its composition, the precursor doesn't go on depositing with its residues, and no one foreign solid stays favoured, with over one atom a nm² of its foreign elements on the face, through all the doses (in unlimited growth, the precursor's) of the last cycle, or of most of the last ones where they swing. One usually is after some dose, so a real film may be impure. Growth doesn't count as self-limited where a longer dose of the precursor, or of a co-reactant with Al or Zn, was found to raise the deposit steeply, to several layers. All four functionals put every checked deposition from a halide, a carbonyl or RuO4 too far uphill, by about half of its enthalpy's mean size, so a lack of growth, or etching, may be false even where they agree. This model missed our pass mark against published processes (70% of each outcome right, and temperatures within 50 K, better than guessing their median and 75% in order). So did an earlier version, whose cases guided its changes. It ran at its own doses, on flat faces, and is fitted to no case, but wasn't built blind to any. Growth counted, self-limited or not, at any temperature that the paper tried, unless one foreign solid stayed favoured. The figures are rev-vdW-DF2's. Its new cases are too few for a pass. Of 6 processes that grew the metal, it grew it in 3, but all of those are just old cases with one more dose. In 6 that grew an oxide or a nitride, it grew no metal, but nothing else either. For 7 precursors, its temperatures of decomposition were a mean 219 K from the published ones (42% of the absolute temperature; +162 K with its sign), or 120 K (23%; +40 K) if their carbon can become graphite, against 85 K for guessing their median. Many of the published ones are only upper bounds, and one is disputed. On the old cases, which are no test of the changes, it grew the metal in 19 of the 24 that did (RPBE in 4, and rev-vdW-DF2 in 2 if every adsorbate crowds every other), and wrongly in 3 of the 11 that didn't. It was off by 78 K (16%; +58 K) in 18 lowest reported temperatures of growth, against 47 K for guessing, and by 267 K (50%; +255 K) in 8 of decomposition, or 126 K (24%; +37 K) with graphite, against 86 K. Temperatures outside 50 to 650 °C count as those ends, and without graphite 9 of the 15 precursors didn't decompose below 650 °C. Most of the processes that grew the metal burn the ligands of Ru, Rh or Ir, and none confirms the model's growth from a chloride, or of a silicide or an aluminide. The model also missed our pass mark on published processes for Co, Cu, Ni, Pt, W and four nitrides, with no silicide or aluminide among them. They were listed beforehand, but the model was then changed after runs on closely related cycles, and a few weren't calculated. In rev-vdW-DF2 it grew the metal in 13 of 15 that did (7 if every adsorbate crowds every other, and 4 in RPBE), though two of those were only a Cu precursor's own decomposition. The count stayed at 13 until more of nitrogen's steps were added, which made it 14, but that came after these results had been seen, so the gain is no test. It grew the metal in just 2 of 12 more that had been set aside as poorer tests. It grew a conducting nitride in 2 of 10 that did, and only from 450 °C. Of 28 that gave an oxide, another nitride or nothing, it wrongly grew the conductor in 11 (4 with that crowding), and nothing in 14. With O₂ or O₃ as the only co-reactant, all 12 processes of Co, Cu, Ni and W really gave oxides, but it gave the metal in 7. It was off by a mean 122 K (23% of the absolute temperature; +89 K with its sign) in 11 lowest reported temperatures of growth, most of all on the nitrides, against 79 K for guessing their median. In 11 temperatures of decomposition, many only bounds and none on Cu or Ni, it was off by 264 K (51%; +264 K), or 135 K (26%; +84 K) with graphite, against 66 K. Those figures count as 650 °C the 2 that didn't grow below that, and the 7 that didn't decompose (1 with graphite)."], "members": [{"member": "Ru(0001)", "note": "No temperature can be given in RPBE. With shared crowding, 623 K. The precursor's carbon has no sink in the model's main runs, so any that stays shuts the face, and limits the growth by assumption. A lack of deposition by the precursor alone, or a window's upper end, is therefore no sign that it's stable. In the other limit, if its carbon can also become graphite with no barrier, which may be too easy, the precursor alone first goes on depositing at 375 °C in rev-vdW-DF2. Only bare C atoms and chains become graphite, so any other fragments can jam the face, and delay that by over 100 K.", "rev-vdW-DF2": 648.0, "r²SCAN+rVV10": 673.0, "optB88-vdW": 623.0}, {"member": "Ru(10-11)", "note": "No temperature can be given in RPBE. The precursor's carbon has no sink in the model's main runs, so any that stays shuts the face, and limits the growth by assumption. A lack of deposition by the precursor alone, or a window's upper end, is therefore no sign that it's stable. In the other limit, if its carbon can also become graphite with no barrier, which may be too easy, the precursor alone first goes on depositing at 325 °C in rev-vdW-DF2. Only bare C atoms and chains become graphite, so any other fragments can jam the face, and delay that by over 100 K.", "rev-vdW-DF2": 598.0, "r²SCAN+rVV10": 623.0, "optB88-vdW": 598.0}, {"member": "Ru(10-15)", "note": "In the model all sites are alike, and each fragment and top has the best place that was found, so on this face every site can act as the step's edge, and the terraces have no paths of their own. As the precursor lands, a ligand already lets go of much of its hold on the metal, so its binding includes that, and its first barriers aren't those of the whole molecule. Whether a search finds such a form is partly chance, and can make similar precursors' binding differ by over 2 eV. The precursor's carbon has no sink in the model's main runs, so any that stays shuts the face, and limits the growth by assumption. A lack of deposition by the precursor alone, or a window's upper end, is therefore no sign that it's stable. In the other limit, if its carbon can also become graphite with no barrier, which may be too easy, the precursor alone first goes on depositing at 300 °C in rev-vdW-DF2. Only bare C atoms and chains become graphite, so any other fragments can jam the face, and delay that by over 100 K.", "rev-vdW-DF2": 573.0, "r²SCAN+rVV10": 623.0, "optB88-vdW": 573.0, "RPBE": 573.0}], "agreement": {"margin": 25.0, "all methods but RPBE": {"on_each_member's_sign": {"agree": 3, "disagree": 0}, "on_each_pair's_order": {"agree": 1, "disagree": 0, "too_close_to_tell": 2}}, "all methods": {"on_each_member's_sign": {"agree": 3, "disagree": 0}, "on_each_pair's_order": {"agree": 1, "disagree": 0, "too_close_to_tell": 2}}, "r²SCAN+rVV10 against rev-vdW-DF2": {"on_each_member's_sign": {"agree": 3, "disagree": 0}, "on_each_pair's_order": {"agree": 2, "disagree": 0, "too_close_to_tell": 1}, "mean_difference": 33.3, "mean_absolute_difference_as_percent_of_the_mean_size": 5.5, "mean_absolute_difference_in_changes_between_members_as_percent_of_their_mean_size": 33.3}, "optB88-vdW against rev-vdW-DF2": {"on_each_member's_sign": {"agree": 3, "disagree": 0}, "on_each_pair's_order": {"agree": 1, "disagree": 0, "too_close_to_tell": 2}, "mean_difference": -8.33, "mean_absolute_difference_as_percent_of_the_mean_size": 1.4, "mean_absolute_difference_in_changes_between_members_as_percent_of_their_mean_size": 33.3}}}, {"quantity": "the width of the film's window of self-limited growth up to 400 °C, in K (25 for each temperature in it)", "methods_and_checks": ["Our own mean-field simulations of thermal ALD on one face of the film, every 25 °C from 50 to 650 °C, with rate constants from plane-wave DFT: rev-vdW-DF2's structures and vibrations, and each functional's single points. Doses are 10 Pa of the precursor for 2 s and 100 Pa of each co-reactant for 10 s. optB88-vdW is close kin to rev-vdW-DF2, and RPBE has no dispersion, which can give a molecule a false barrier to landing. The model has only the film's own surface and buries free carbon only where a quantity says so, so it can miss the decomposition that ends a real window. It assumes that by-products never return, so that an uphill cycle can run, that a dose of Si or B limits itself, and that just one layer of a compound film can react in a cycle, and mixes freely. It also assumes that H and a co-reactant's own species don't crowd the precursor's, though in DFT's layers they do. Many windows rest on that, so a note gives rev-vdW-DF2's value with shared crowding where it differs. Each cycle has its own list of steps, whose choice can change a carbon-bearing precursor's growth hundreds of times, and decide whether there is any. A full layer can jam, since a step's products need their whole size in it, which can give a false lack of growth. Growth counts as the film's where it's near its composition, the precursor doesn't go on depositing with its residues, and no one foreign solid stays favoured, with over one atom a nm² of its foreign elements on the face, through all the doses (in unlimited growth, the precursor's) of the last cycle, or of most of the last ones where they swing. One usually is after some dose, so a real film may be impure. Growth doesn't count as self-limited where a longer dose of the precursor, or of a co-reactant with Al or Zn, was found to raise the deposit steeply, to several layers. All four functionals put every checked deposition from a halide, a carbonyl or RuO4 too far uphill, by about half of its enthalpy's mean size, so a lack of growth, or etching, may be false even where they agree. This model missed our pass mark against published processes (70% of each outcome right, and temperatures within 50 K, better than guessing their median and 75% in order). So did an earlier version, whose cases guided its changes. It ran at its own doses, on flat faces, and is fitted to no case, but wasn't built blind to any. Growth counted, self-limited or not, at any temperature that the paper tried, unless one foreign solid stayed favoured. The figures are rev-vdW-DF2's. Its new cases are too few for a pass. Of 6 processes that grew the metal, it grew it in 3, but all of those are just old cases with one more dose. In 6 that grew an oxide or a nitride, it grew no metal, but nothing else either. For 7 precursors, its temperatures of decomposition were a mean 219 K from the published ones (42% of the absolute temperature; +162 K with its sign), or 120 K (23%; +40 K) if their carbon can become graphite, against 85 K for guessing their median. Many of the published ones are only upper bounds, and one is disputed. On the old cases, which are no test of the changes, it grew the metal in 19 of the 24 that did (RPBE in 4, and rev-vdW-DF2 in 2 if every adsorbate crowds every other), and wrongly in 3 of the 11 that didn't. It was off by 78 K (16%; +58 K) in 18 lowest reported temperatures of growth, against 47 K for guessing, and by 267 K (50%; +255 K) in 8 of decomposition, or 126 K (24%; +37 K) with graphite, against 86 K. Temperatures outside 50 to 650 °C count as those ends, and without graphite 9 of the 15 precursors didn't decompose below 650 °C. Most of the processes that grew the metal burn the ligands of Ru, Rh or Ir, and none confirms the model's growth from a chloride, or of a silicide or an aluminide. The model also missed our pass mark on published processes for Co, Cu, Ni, Pt, W and four nitrides, with no silicide or aluminide among them. They were listed beforehand, but the model was then changed after runs on closely related cycles, and a few weren't calculated. In rev-vdW-DF2 it grew the metal in 13 of 15 that did (7 if every adsorbate crowds every other, and 4 in RPBE), though two of those were only a Cu precursor's own decomposition. The count stayed at 13 until more of nitrogen's steps were added, which made it 14, but that came after these results had been seen, so the gain is no test. It grew the metal in just 2 of 12 more that had been set aside as poorer tests. It grew a conducting nitride in 2 of 10 that did, and only from 450 °C. Of 28 that gave an oxide, another nitride or nothing, it wrongly grew the conductor in 11 (4 with that crowding), and nothing in 14. With O₂ or O₃ as the only co-reactant, all 12 processes of Co, Cu, Ni and W really gave oxides, but it gave the metal in 7. It was off by a mean 122 K (23% of the absolute temperature; +89 K with its sign) in 11 lowest reported temperatures of growth, most of all on the nitrides, against 79 K for guessing their median. In 11 temperatures of decomposition, many only bounds and none on Cu or Ni, it was off by 264 K (51%; +264 K), or 135 K (26%; +84 K) with graphite, against 66 K. Those figures count as 650 °C the 2 that didn't grow below that, and the 7 that didn't decompose (1 with graphite)."], "members": [{"member": "Ru(0001)", "note": "With shared crowding, 0 K. The precursor's own deposition leaves 150 K of rev-vdW-DF2's window if its carbon can also become graphite with no barrier. At 325 °C rev-vdW-DF2 favours solid C after RuCp2, by 0.77 eV an atom; and RuO2 after O3, by 0.78 eV an atom. The model keeps such atoms on top, for another dose to remove, so a real film may be less pure, or that solid. The precursor's carbon has no sink in the model's main runs, so any that stays shuts the face, and limits the growth by assumption. A lack of deposition by the precursor alone, or a window's upper end, is therefore no sign that it's stable. In the other limit, if its carbon can also become graphite with no barrier, which may be too easy, the precursor alone first goes on depositing at 375 °C in rev-vdW-DF2. Only bare C atoms and chains become graphite, so any other fragments can jam the face, and delay that by over 100 K. Up to 400 °C the film is etched as RuO4 in only some functionals (350 to 400 °C in RPBE), so that may be their error.", "RPBE": 0.0}, {"member": "Ru(10-11)", "note": "With shared crowding, 0 K. The precursor's own deposition leaves 100 K of rev-vdW-DF2's window if its carbon can also become graphite with no barrier. At 325 °C rev-vdW-DF2 favours solid C after RuCp2, by 0.75 eV an atom; and RuO2 after O3, by 0.69 eV an atom. The model keeps such atoms on top, for another dose to remove, so a real film may be less pure, or that solid. The precursor's carbon has no sink in the model's main runs, so any that stays shuts the face, and limits the growth by assumption. A lack of deposition by the precursor alone, or a window's upper end, is therefore no sign that it's stable. In the other limit, if its carbon can also become graphite with no barrier, which may be too easy, the precursor alone first goes on depositing at 325 °C in rev-vdW-DF2. Only bare C atoms and chains become graphite, so any other fragments can jam the face, and delay that by over 100 K. RuO3 leaves as fast as its vapour pressure in the model allows at 650 °C in r²SCAN+rVV10. That rate is an upper bound, and the pressure can be several powers of ten off, so any etching, onset or end of growth there is unsure. Up to 400 °C the film is etched as RuO4 in only some functionals (325 to 400 °C in RPBE), so that may be their error.", "RPBE": 0.0}, {"member": "Ru(10-15)", "note": "With shared crowding, 150 K. The precursor's own deposition leaves 125 K of rev-vdW-DF2's window if its carbon can also become graphite with no barrier. At 300 °C rev-vdW-DF2 favours solid C after RuCp2, by 0.67 eV an atom; and RuO2 after O3, by 0.68 eV an atom. The model keeps such atoms on top, for another dose to remove, so a real film may be less pure, or that solid. In the model all sites are alike, and each fragment and top has the best place that was found, so on this face every site can act as the step's edge, and the terraces have no paths of their own. As the precursor lands, a ligand already lets go of much of its hold on the metal, so its binding includes that, and its first barriers aren't those of the whole molecule. Whether a search finds such a form is partly chance, and can make similar precursors' binding differ by over 2 eV. The precursor's carbon has no sink in the model's main runs, so any that stays shuts the face, and limits the growth by assumption. A lack of deposition by the precursor alone, or a window's upper end, is therefore no sign that it's stable. In the other limit, if its carbon can also become graphite with no barrier, which may be too easy, the precursor alone first goes on depositing at 300 °C in rev-vdW-DF2. Only bare C atoms and chains become graphite, so any other fragments can jam the face, and delay that by over 100 K. RuO2 or RuO3 leaves as fast as its vapour pressure in the model allows at 550 to 650 °C in rev-vdW-DF2; 600 to 650 °C in r²SCAN+rVV10; 525 to 650 °C in optB88-vdW; 400 to 600 °C in RPBE. That rate is an upper bound, and the pressure can be several powers of ten off, so any etching, onset or end of growth there is unsure. Up to 400 °C the film is etched as RuO4 in only some functionals (275 to 400 °C in RPBE), so that may be their error.", "rev-vdW-DF2": 250.0, "r²SCAN+rVV10": 225.0, "optB88-vdW": 250.0, "RPBE": 75.0}]}]}